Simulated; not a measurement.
{"series": "Guests on Zn's site in Zn2SnO4 (P4_122)", "what_changes": "the guest", "about": "These values are gathered from the members' own records, and the series may have further members that aren't given here. A pair of members is compared in the methods that have both. The methods disagree on it if two put it in opposite orders, each by more than any stated margin, and it's otherwise too close to tell if one is within that margin. Signs are counted likewise. A percentage is null where the mean size is within the margin. Agreement between methods doesn't show that they're right.", "quantities": [{"quantity": "the donor level, at which it stops being positive, in eV below the conduction-band bottom", "methods_and_checks": ["Each member is one guest atom in a supercell at one k-point, corrected for the cell's size, and usually by a larger cell in r²SCAN, which in narrow gaps has four. With VASP its structures were searched for in PBEsol and relaxed in r²SCAN, with rVV10 where that is named. The hybrids HSE06 and DD-RSH-CAM, in our DFT code, start mainly from those and from each other's, and r²SCAN's levels are set against HSE06's band edges, so the three aren't independent. Spin–orbit coupling is left out. Where an element has several sites, members may be on different ones. A value that isn't settled is left out, and the members' own records have further doubts. On 104 measured levels r²SCAN was 14% of the gap off on average, which passed our mark. It missed on 3d metals on a site and in Ge. On 105 measured levels HSE06 was 13% of the gap off on average, which passed our mark. It missed on 3d metals on a site, on interstitials and in Ge. On 98 measured levels DD-RSH-CAM was 16% of the gap off on average, which passed our mark. It missed on 3d metals on a site, on interstitials, in Ge, on single acceptors, on interstitial hydrogen and on 3d metals. The tests of the method as it's run here weren't blind: the calculation, and our rules for which values count, were refined after results on those cases had been seen, though nothing was fitted to them. In earlier blind tests against measurement, all three passed our mark on hydrogen and missed it on single donors, and r²SCAN passed it on 3d metals and missed it on single acceptors. A level in the gap is never negative, so the tally of signs says nothing here."], "members": [{"member": "Li", "note": "It is (+1/−1) in HSE06. It isn't settled in r²SCAN.", "HSE06": 2.65, "DD-RSH-CAM": 3.23}, {"member": "Be", "note": "It rests on a trapped carrier's orbital in r²SCAN.", "r²SCAN": 2.62, "HSE06": 2.87, "DD-RSH-CAM": 2.99}, {"member": "B", "note": "A hydrogen-like model gives it in each method.", "r²SCAN": 0.03, "HSE06": 0.03, "DD-RSH-CAM": 0.03}, {"member": "C", "note": "A hydrogen-like model gives it in HSE06 and DD-RSH-CAM. None is counted, though there may be one, in r²SCAN.", "HSE06": 0.03, "DD-RSH-CAM": 0.03}, {"member": "Na", "note": "None is counted, though there may be one, in r²SCAN. In DD-RSH-CAM a state came from a start with a further trapped hole, which r²SCAN wasn't given.", "HSE06": 2.85, "DD-RSH-CAM": 3.22}, {"member": "Mg", "note": "None was found in r²SCAN. It isn't settled in HSE06 and DD-RSH-CAM."}, {"member": "Al", "note": "A hydrogen-like model gives it in each method.", "r²SCAN": 0.03, "HSE06": 0.03, "DD-RSH-CAM": 0.03}, {"member": "Si", "note": "A hydrogen-like model gives it in each method.", "r²SCAN": 0.03, "HSE06": 0.03, "DD-RSH-CAM": 0.03}, {"member": "P", "note": "None is counted, though there may be one, in r²SCAN. It isn't settled in HSE06 and DD-RSH-CAM."}, {"member": "K", "note": "None is counted, though there may be one, in r²SCAN.", "HSE06": 2.75, "DD-RSH-CAM": 3.08}, {"member": "Ca", "note": "None was found in r²SCAN. It isn't settled in HSE06 and DD-RSH-CAM."}, {"member": "Sc", "note": "A hydrogen-like model gives it in each method.", "r²SCAN": 0.03, "HSE06": 0.03, "DD-RSH-CAM": 0.03}, {"member": "Fe", "note": "It has no larger supercell.", "r²SCAN": 0.3, "HSE06": 0.53, "DD-RSH-CAM": 0.51}, {"member": "Ni", "r²SCAN": 1.82, "HSE06": 2.34, "DD-RSH-CAM": 3.2}, {"member": "Ga", "note": "A hydrogen-like model gives it in each method.", "r²SCAN": 0.03, "HSE06": 0.03, "DD-RSH-CAM": 0.03}, {"member": "Ge", "note": "A hydrogen-like model gives it in each method.", "r²SCAN": 0.03, "HSE06": 0.03, "DD-RSH-CAM": 0.03}, {"member": "As", "note": "None is counted, though there may be one, in r²SCAN. It isn't settled in HSE06 and DD-RSH-CAM."}, {"member": "Sr", "note": "It rests on a trapped carrier's orbital in r²SCAN. It isn't settled in HSE06.", "r²SCAN": 2.68, "DD-RSH-CAM": 3.82}, {"member": "Y", "note": "A hydrogen-like model gives it in each method.", "r²SCAN": 0.03, "HSE06": 0.03, "DD-RSH-CAM": 0.03}, {"member": "Zr", "note": "A hydrogen-like model gives it in each method.", "r²SCAN": 0.03, "HSE06": 0.03, "DD-RSH-CAM": 0.03}, {"member": "Ru", "note": "It has no larger supercell.", "r²SCAN": 0.05, "HSE06": 0.09, "DD-RSH-CAM": 0.53}, {"member": "Pd", "r²SCAN": 0.48, "HSE06": 0.72, "DD-RSH-CAM": 1.23}, {"member": "Cd", "note": "None was found in r²SCAN. It isn't settled in HSE06 and DD-RSH-CAM."}, {"member": "In", "note": "A hydrogen-like model gives it in each method.", "r²SCAN": 0.03, "HSE06": 0.03, "DD-RSH-CAM": 0.03}, {"member": "Sb", "note": "A hydrogen-like model gives it in each method.", "r²SCAN": 0.03, "HSE06": 0.03, "DD-RSH-CAM": 0.03}, {"member": "Ba", "note": "It rests on a trapped carrier's orbital in r²SCAN.", "r²SCAN": 2.64, "HSE06": 3.12, "DD-RSH-CAM": 3.57}, {"member": "La", "note": "A hydrogen-like model gives it in each method.", "r²SCAN": 0.03, "HSE06": 0.03, "DD-RSH-CAM": 0.03}, {"member": "Gd", "note": "A hydrogen-like model gives it in each method. Its 4f electrons are held in the core.", "r²SCAN": 0.03, "HSE06": 0.03, "DD-RSH-CAM": 0.03}, {"member": "Er", "note": "A hydrogen-like model gives it in each method. Its 4f electrons are held in the core.", "r²SCAN": 0.03, "HSE06": 0.03, "DD-RSH-CAM": 0.03}, {"member": "Hf", "note": "A hydrogen-like model gives it in each method.", "r²SCAN": 0.03, "HSE06": 0.03, "DD-RSH-CAM": 0.03}, {"member": "Ta", "note": "None is counted, though there may be one, in r²SCAN. It isn't settled in HSE06 and DD-RSH-CAM."}, {"member": "W", "note": "None is counted, though there may be one, in r²SCAN. It isn't settled in HSE06 and DD-RSH-CAM."}, {"member": "Re", "note": "None is counted, though there may be one, in r²SCAN. It isn't settled in HSE06 and DD-RSH-CAM."}, {"member": "Ir", "note": "A hydrogen-like model gives it in each method.", "r²SCAN": 0.03, "HSE06": 0.03, "DD-RSH-CAM": 0.03}, {"member": "Au", "HSE06": 2.5, "DD-RSH-CAM": 3.04}, {"member": "Pb", "r²SCAN": 1.33, "HSE06": 1.41, "DD-RSH-CAM": 1.82}, {"member": "Bi", "note": "A hydrogen-like model gives it in each method. It has no larger supercell.", "r²SCAN": 0.03, "HSE06": 0.03, "DD-RSH-CAM": 0.03}]}, {"quantity": "the acceptor level, at which it turns negative, in eV above the valence-band top", "methods_and_checks": ["Each member is one guest atom in a supercell at one k-point, corrected for the cell's size, and usually by a larger cell in r²SCAN, which in narrow gaps has four. With VASP its structures were searched for in PBEsol and relaxed in r²SCAN, with rVV10 where that is named. The hybrids HSE06 and DD-RSH-CAM, in our DFT code, start mainly from those and from each other's, and r²SCAN's levels are set against HSE06's band edges, so the three aren't independent. Spin–orbit coupling is left out. Where an element has several sites, members may be on different ones. A value that isn't settled is left out, and the members' own records have further doubts. On 104 measured levels r²SCAN was 14% of the gap off on average, which passed our mark. It missed on 3d metals on a site and in Ge. On 105 measured levels HSE06 was 13% of the gap off on average, which passed our mark. It missed on 3d metals on a site, on interstitials and in Ge. On 98 measured levels DD-RSH-CAM was 16% of the gap off on average, which passed our mark. It missed on 3d metals on a site, on interstitials, in Ge, on single acceptors, on interstitial hydrogen and on 3d metals. The tests of the method as it's run here weren't blind: the calculation, and our rules for which values count, were refined after results on those cases had been seen, though nothing was fitted to them. In earlier blind tests against measurement, all three passed our mark on hydrogen and missed it on single donors, and r²SCAN passed it on 3d metals and missed it on single acceptors. A level in the gap is never negative, so the tally of signs says nothing here."], "members": [{"member": "Li", "note": "It is (+1/−1) in HSE06. It rests on a trapped carrier's orbital in r²SCAN.", "r²SCAN": 0.87, "HSE06": 0.66, "DD-RSH-CAM": 1.92}, {"member": "Be", "note": "None was found in r²SCAN. None is counted, though there may be one, in HSE06 and DD-RSH-CAM."}, {"member": "B", "note": "None is counted, though there may be one, in each method."}, {"member": "C", "note": "None is counted, though there may be one, in each method."}, {"member": "Na", "note": "It rests on a trapped carrier's orbital in r²SCAN. In DD-RSH-CAM a state came from a start with a further trapped hole, which r²SCAN wasn't given.", "r²SCAN": 0.86, "HSE06": 0.53, "DD-RSH-CAM": 1.84}, {"member": "Mg", "note": "None was found in r²SCAN. It isn't settled in HSE06 and DD-RSH-CAM."}, {"member": "Al", "note": "None is counted, though there may be one, in each method."}, {"member": "Si", "note": "None is counted, though there may be one, in each method."}, {"member": "P", "note": "None is counted, though there may be one, in r²SCAN. It isn't settled in HSE06 and DD-RSH-CAM."}, {"member": "K", "note": "It rests on a trapped carrier's orbital in r²SCAN.", "r²SCAN": 1.06, "HSE06": 0.67, "DD-RSH-CAM": 1.85}, {"member": "Ca", "note": "None was found in r²SCAN. It isn't settled in HSE06 and DD-RSH-CAM."}, {"member": "Sc", "note": "None is counted, though there may be one, in each method."}, {"member": "Ti", "note": "None is counted, though there may be one, in each method."}, {"member": "Fe", "note": "None was found in HSE06. None is counted, though there may be one, in r²SCAN. It isn't settled in DD-RSH-CAM. It has no larger supercell."}, {"member": "Ni", "note": "None is counted, though there may be one, in each method."}, {"member": "Ga", "note": "None is counted, though there may be one, in each method."}, {"member": "Ge", "note": "None is counted, though there may be one, in each method."}, {"member": "As", "note": "None is counted, though there may be one, in r²SCAN. It isn't settled in HSE06 and DD-RSH-CAM."}, {"member": "Sr", "note": "None was found in r²SCAN and DD-RSH-CAM. It isn't settled in HSE06."}, {"member": "Y", "note": "None is counted, though there may be one, in each method."}, {"member": "Zr", "note": "None is counted, though there may be one, in each method."}, {"member": "Mo", "note": "None is counted, though there may be one, in each method."}, {"member": "Ru", "note": "None is counted, though there may be one, in each method. It has no larger supercell."}, {"member": "Pd", "note": "None was found in HSE06 and DD-RSH-CAM. None is counted, though there may be one, in r²SCAN."}, {"member": "Cd", "note": "None was found in r²SCAN. It isn't settled in HSE06 and DD-RSH-CAM."}, {"member": "In", "note": "None is counted, though there may be one, in each method."}, {"member": "Sb", "note": "None is counted, though there may be one, in each method."}, {"member": "Ba", "note": "None was found in each method."}, {"member": "La", "note": "None is counted, though there may be one, in each method."}, {"member": "Ce", "note": "None is counted, though there may be one, in each method."}, {"member": "Gd", "note": "None is counted, though there may be one, in each method. Its 4f electrons are held in the core."}, {"member": "Er", "note": "None is counted, though there may be one, in each method. Its 4f electrons are held in the core."}, {"member": "Hf", "note": "None is counted, though there may be one, in each method."}, {"member": "Ta", "note": "None is counted, though there may be one, in r²SCAN. It isn't settled in HSE06 and DD-RSH-CAM."}, {"member": "W", "note": "None is counted, though there may be one, in r²SCAN. It isn't settled in HSE06 and DD-RSH-CAM."}, {"member": "Re", "note": "None is counted, though there may be one, in each method."}, {"member": "Ir", "note": "None was found in HSE06. None is counted, though there may be one, in r²SCAN and DD-RSH-CAM."}, {"member": "Au", "r²SCAN": 2.15, "HSE06": 2.05, "DD-RSH-CAM": 3.0}, {"member": "Pb", "note": "None is counted, though there may be one, in each method."}, {"member": "Bi", "note": "None is counted, though there may be one, in each method. It has no larger supercell."}], "agreement": {"margin": 0.05, "all methods": {"on_each_member's_sign": {"agree": 4, "disagree": 0}, "on_each_pair's_order": {"agree": 3, "disagree": 1, "too_close_to_tell": 2}}, "HSE06 against r²SCAN": {"on_each_member's_sign": {"agree": 4, "disagree": 0}, "on_each_pair's_order": {"agree": 4, "disagree": 0, "too_close_to_tell": 2}, "mean_difference": -0.258, "mean_absolute_difference_as_percent_of_the_mean_size": 20.9, "mean_absolute_difference_in_changes_between_members_as_percent_of_their_mean_size": 24.4}, "DD-RSH-CAM against r²SCAN": {"on_each_member's_sign": {"agree": 4, "disagree": 0}, "on_each_pair's_order": {"agree": 3, "disagree": 1, "too_close_to_tell": 2}, "mean_difference": 0.917, "mean_absolute_difference_as_percent_of_the_mean_size": 74.3, "mean_absolute_difference_in_changes_between_members_as_percent_of_their_mean_size": 22.4}}}, {"quantity": "formation energy from the elements at 0 K, with the Fermi level in mid-gap, in eV", "methods_and_checks": ["The guest comes from its element at 0 K, and any atom that it replaces returns to its own, so no compound limits their chemical potentials. The Fermi level is in the middle of HSE06's gap, and each method has its own lowest charge there. The elements have r²SCAN's structures and magnetic orders in each method, but for weak moments and moves worth under 0.05 eV, and any change that r²SCAN found in a larger supercell is added in each. Unless it's noted otherwise, the r²SCAN and rev-vdW-DF2 values are VASP's, shifted by our DFT code's difference from it on single points in r²SCAN. The HSE06 value comes from the same code and supercells as its levels, with no dispersion forces. The rev-vdW-DF2 value comes from single points in VASP on r²SCAN's structures and spins, at each charge within 0.5 eV of the lowest in r²SCAN. HSE06's and rev-vdW-DF2's formation energies haven't been checked against measurements."], "members": [{"member": "Li", "r²SCAN": 0.31, "HSE06": 0.34, "rev-vdW-DF2": 0.08}, {"member": "Be", "r²SCAN": -1.6, "HSE06": -1.6, "rev-vdW-DF2": -1.79}, {"member": "B", "r²SCAN": -1.58, "HSE06": -1.73, "rev-vdW-DF2": -1.73}, {"member": "C", "note": "The shift of VASP's values is 0.24 eV downwards.", "r²SCAN": 2.1, "HSE06": 1.75, "rev-vdW-DF2": 1.75}, {"member": "Na", "note": "In DD-RSH-CAM a state came from a start with a further trapped hole, which r²SCAN wasn't given.", "r²SCAN": 1.14, "HSE06": 1.28, "rev-vdW-DF2": 1.14}, {"member": "Mg", "r²SCAN": -2.88, "rev-vdW-DF2": -2.94}, {"member": "Al", "r²SCAN": -4.81, "HSE06": -4.77, "rev-vdW-DF2": -4.88}, {"member": "Si", "r²SCAN": -4.22, "HSE06": -4.17, "rev-vdW-DF2": -4.25}, {"member": "P", "r²SCAN": -2.5, "HSE06": -2.67, "rev-vdW-DF2": -2.48}, {"member": "K", "r²SCAN": 2.39, "HSE06": 2.56, "rev-vdW-DF2": 2.39}, {"member": "Ca", "r²SCAN": -3.01, "rev-vdW-DF2": -2.94}, {"member": "Sc", "note": "HSE06's value rests on elemental Sc, and a hybrid is poorly suited to a metal with partly filled d bands.", "r²SCAN": -5.99, "HSE06": -6.07, "rev-vdW-DF2": -5.85}, {"member": "Ti", "note": "HSE06's value rests on elemental Ti, and a hybrid is poorly suited to a metal with partly filled d bands.", "r²SCAN": -5.68, "HSE06": -5.74, "rev-vdW-DF2": -5.58}, {"member": "Fe", "note": "HSE06's value rests on elemental Fe, and a hybrid is poorly suited to a magnetic metal. It has no larger supercell.", "r²SCAN": -0.67, "HSE06": -1.29, "rev-vdW-DF2": -0.11}, {"member": "Ga", "r²SCAN": -1.95, "HSE06": -1.94, "rev-vdW-DF2": -1.96}, {"member": "Ge", "r²SCAN": -1.42, "HSE06": -1.5, "rev-vdW-DF2": -1.55}, {"member": "As", "r²SCAN": 0.72, "rev-vdW-DF2": 0.49}, {"member": "Sr", "r²SCAN": -2.27, "rev-vdW-DF2": -2.11}, {"member": "Y", "note": "HSE06's value rests on elemental Y, and a hybrid is poorly suited to a metal with partly filled d bands.", "r²SCAN": -5.55, "HSE06": -5.48, "rev-vdW-DF2": -5.26}, {"member": "Zr", "note": "HSE06's value rests on elemental Zr, and a hybrid is poorly suited to a metal with partly filled d bands.", "r²SCAN": -6.21, "HSE06": -6.22, "rev-vdW-DF2": -5.96}, {"member": "Mo", "note": "The charge in mid-gap is +2 in r²SCAN, +2 in HSE06, +3 in rev-vdW-DF2. HSE06's value rests on elemental Mo, and a hybrid is poorly suited to a metal with partly filled d bands.", "r²SCAN": -1.27, "HSE06": -1.37, "rev-vdW-DF2": -1.22}, {"member": "Ru", "note": "HSE06's value rests on elemental Ru, and a hybrid is poorly suited to a metal with partly filled d bands. It has no larger supercell.", "r²SCAN": 0.92, "HSE06": 0.66, "rev-vdW-DF2": 1.04}, {"member": "Pd", "note": "HSE06's value rests on elemental Pd, and a hybrid is poorly suited to a metal with partly filled d bands.", "r²SCAN": 2.31, "HSE06": 2.47, "rev-vdW-DF2": 2.04}, {"member": "Cd", "r²SCAN": 0.78, "rev-vdW-DF2": 0.95}, {"member": "In", "r²SCAN": -1.05, "HSE06": -0.81, "rev-vdW-DF2": -0.8}, {"member": "Sb", "note": "The charge in mid-gap is +3 in r²SCAN, +3 in HSE06, +1 in rev-vdW-DF2.", "r²SCAN": 1.12, "HSE06": 1.29, "rev-vdW-DF2": 0.93}, {"member": "Ba", "r²SCAN": -1.35, "HSE06": -1.17, "rev-vdW-DF2": -1.22}, {"member": "La", "note": "HSE06's value rests on elemental La, and a hybrid is poorly suited to a metal with partly filled d bands.", "r²SCAN": -4.95, "HSE06": -4.84, "rev-vdW-DF2": -4.57}, {"member": "Ce", "note": "HSE06's value rests on elemental Ce, and a hybrid is poorly suited to a metal with partly filled d bands.", "r²SCAN": -5.39, "HSE06": -5.69, "rev-vdW-DF2": -5.0}, {"member": "Gd", "note": "The 4f electrons of Gd are held in the core, in the metal too, which may move all these values alike by some tenths of an eV. Its 4f electrons are held in the core.", "r²SCAN": -5.24, "HSE06": -5.1, "rev-vdW-DF2": -4.84}, {"member": "Er", "note": "The shift of VASP's values is 0.30 eV upwards. The 4f electrons of Er are held in the core, in the metal too, which may move all these values alike by some tenths of an eV. Its 4f electrons are held in the core.", "r²SCAN": -5.45, "HSE06": -5.29, "rev-vdW-DF2": -5.05}, {"member": "Hf", "note": "HSE06's value rests on elemental Hf, and a hybrid is poorly suited to a metal with partly filled d bands.", "r²SCAN": -6.48, "HSE06": -6.42, "rev-vdW-DF2": -6.16}, {"member": "Ta", "note": "HSE06's value rests on elemental Ta, and a hybrid is poorly suited to a metal with partly filled d bands. The shift of VASP's values is 0.24 eV downwards.", "r²SCAN": -4.93, "HSE06": -4.92, "rev-vdW-DF2": -4.76}, {"member": "W", "note": "The shift of VASP's values is 0.39 eV downwards.", "r²SCAN": -1.52, "rev-vdW-DF2": -1.54}, {"member": "Re", "note": "The shift of VASP's values is 0.31 eV downwards.", "r²SCAN": 0.05, "rev-vdW-DF2": 0.4}, {"member": "Ir", "note": "HSE06's value rests on elemental Ir, and a hybrid is poorly suited to a metal with partly filled d bands.", "r²SCAN": 1.81, "HSE06": 1.44, "rev-vdW-DF2": 1.8}, {"member": "Au", "r²SCAN": 5.13, "HSE06": 5.34, "rev-vdW-DF2": 5.04}, {"member": "Pb", "r²SCAN": 1.59, "HSE06": 2.0, "rev-vdW-DF2": 1.6}, {"member": "Bi", "note": "It has no larger supercell.", "r²SCAN": 1.13, "HSE06": 1.41, "rev-vdW-DF2": 1.01}], "agreement": {"margin": 0.1, "all methods": {"on_each_member's_sign": {"agree": 37, "disagree": 0, "too_close_to_tell": 2}, "on_each_pair's_order": {"agree": 704, "disagree": 10, "too_close_to_tell": 27}}, "rev-vdW-DF2 against r²SCAN": {"on_each_member's_sign": {"agree": 37, "disagree": 0, "too_close_to_tell": 2}, "on_each_pair's_order": {"agree": 713, "disagree": 4, "too_close_to_tell": 24}, "mean_difference": 0.0662, "mean_absolute_difference_as_percent_of_the_mean_size": 6.3, "mean_absolute_difference_in_changes_between_members_as_percent_of_their_mean_size": 7.2}, "HSE06 against r²SCAN": {"on_each_member's_sign": {"agree": 32, "disagree": 0}, "on_each_pair's_order": {"agree": 476, "disagree": 5, "too_close_to_tell": 15}, "mean_difference": 0.00281, "mean_absolute_difference_as_percent_of_the_mean_size": 5.3, "mean_absolute_difference_in_changes_between_members_as_percent_of_their_mean_size": 6.4}}}, {"quantity": "its charge with the Fermi level in mid-gap", "methods_and_checks": ["Each member is one guest atom in a supercell at one k-point, corrected for the cell's size, and usually by a larger cell in r²SCAN, which in narrow gaps has four. With VASP its structures were searched for in PBEsol and relaxed in r²SCAN, with rVV10 where that is named. The hybrids HSE06 and DD-RSH-CAM, in our DFT code, start mainly from those and from each other's, and r²SCAN's levels are set against HSE06's band edges, so the three aren't independent. Spin–orbit coupling is left out. Where an element has several sites, members may be on different ones. A value that isn't settled is left out, and the members' own records have further doubts. On 104 measured levels r²SCAN was 14% of the gap off on average, which passed our mark. It missed on 3d metals on a site and in Ge. On 105 measured levels HSE06 was 13% of the gap off on average, which passed our mark. It missed on 3d metals on a site, on interstitials and in Ge. On 98 measured levels DD-RSH-CAM was 16% of the gap off on average, which passed our mark. It missed on 3d metals on a site, on interstitials, in Ge, on single acceptors, on interstitial hydrogen and on 3d metals. The tests of the method as it's run here weren't blind: the calculation, and our rules for which values count, were refined after results on those cases had been seen, though nothing was fitted to them. In earlier blind tests against measurement, all three passed our mark on hydrogen and missed it on single donors, and r²SCAN passed it on 3d metals and missed it on single acceptors. In the tallies, a charge of 0 or two equal charges count as too close to tell."], "members": [{"member": "Li", "r²SCAN": -1.0, "HSE06": -1.0, "DD-RSH-CAM": -1.0}, {"member": "Be", "r²SCAN": 0.0, "HSE06": 0.0, "DD-RSH-CAM": 0.0}, {"member": "B", "r²SCAN": 1.0, "HSE06": 1.0, "DD-RSH-CAM": 1.0}, {"member": "C", "r²SCAN": 2.0, "HSE06": 2.0, "DD-RSH-CAM": 2.0}, {"member": "Na", "note": "In DD-RSH-CAM a state came from a start with a further trapped hole, which r²SCAN wasn't given.", "r²SCAN": -1.0, "HSE06": -1.0, "DD-RSH-CAM": -1.0}, {"member": "Mg", "r²SCAN": 0.0, "DD-RSH-CAM": 0.0}, {"member": "Al", "r²SCAN": 1.0, "HSE06": 1.0, "DD-RSH-CAM": 1.0}, {"member": "Si", "r²SCAN": 2.0, "HSE06": 2.0, "DD-RSH-CAM": 2.0}, {"member": "P", "r²SCAN": 3.0, "HSE06": 3.0, "DD-RSH-CAM": 3.0}, {"member": "K", "r²SCAN": -1.0, "HSE06": -1.0, "DD-RSH-CAM": -1.0}, {"member": "Ca", "r²SCAN": 0.0, "DD-RSH-CAM": 0.0}, {"member": "Sc", "r²SCAN": 1.0, "HSE06": 1.0, "DD-RSH-CAM": 1.0}, {"member": "Ti", "r²SCAN": 2.0, "HSE06": 2.0, "DD-RSH-CAM": 2.0}, {"member": "Fe", "note": "It has no larger supercell.", "r²SCAN": 1.0, "HSE06": 1.0, "DD-RSH-CAM": 1.0}, {"member": "Ga", "r²SCAN": 1.0, "HSE06": 1.0, "DD-RSH-CAM": 1.0}, {"member": "Ge", "r²SCAN": 2.0, "HSE06": 2.0, "DD-RSH-CAM": 2.0}, {"member": "As", "r²SCAN": 3.0, "DD-RSH-CAM": 3.0}, {"member": "Sr", "r²SCAN": 0.0, "DD-RSH-CAM": 0.0}, {"member": "Y", "r²SCAN": 1.0, "HSE06": 1.0, "DD-RSH-CAM": 1.0}, {"member": "Zr", "r²SCAN": 2.0, "HSE06": 2.0, "DD-RSH-CAM": 2.0}, {"member": "Mo", "r²SCAN": 2.0, "HSE06": 2.0, "DD-RSH-CAM": 2.0}, {"member": "Ru", "note": "It has no larger supercell.", "r²SCAN": 2.0, "HSE06": 2.0, "DD-RSH-CAM": 2.0}, {"member": "Pd", "r²SCAN": 2.0, "HSE06": 2.0, "DD-RSH-CAM": 2.0}, {"member": "Cd", "r²SCAN": 0.0, "DD-RSH-CAM": 0.0}, {"member": "In", "r²SCAN": 1.0, "HSE06": 1.0, "DD-RSH-CAM": 1.0}, {"member": "Sb", "r²SCAN": 3.0, "HSE06": 3.0, "DD-RSH-CAM": 3.0}, {"member": "Ba", "r²SCAN": 0.0, "HSE06": 0.0, "DD-RSH-CAM": 0.0}, {"member": "La", "r²SCAN": 1.0, "HSE06": 1.0, "DD-RSH-CAM": 1.0}, {"member": "Ce", "r²SCAN": 2.0, "HSE06": 2.0, "DD-RSH-CAM": 2.0}, {"member": "Gd", "note": "Its 4f electrons are held in the core.", "r²SCAN": 1.0, "HSE06": 1.0, "DD-RSH-CAM": 1.0}, {"member": "Er", "note": "Its 4f electrons are held in the core.", "r²SCAN": 1.0, "HSE06": 1.0, "DD-RSH-CAM": 1.0}, {"member": "Hf", "r²SCAN": 2.0, "HSE06": 2.0, "DD-RSH-CAM": 2.0}, {"member": "Ta", "r²SCAN": 3.0, "HSE06": 3.0, "DD-RSH-CAM": 3.0}, {"member": "W", "r²SCAN": 3.0}, {"member": "Re", "r²SCAN": 2.0, "DD-RSH-CAM": 2.0}, {"member": "Ir", "r²SCAN": 1.0, "HSE06": 1.0, "DD-RSH-CAM": 1.0}, {"member": "Au", "r²SCAN": 0.0, "HSE06": 0.0, "DD-RSH-CAM": 0.0}, {"member": "Pb", "r²SCAN": 1.0, "HSE06": 1.0, "DD-RSH-CAM": 2.0}, {"member": "Bi", "note": "It has no larger supercell.", "r²SCAN": 1.0, "HSE06": 1.0, "DD-RSH-CAM": 1.0}], "agreement": {"all methods": {"on_each_member's_sign": {"agree": 31, "disagree": 0, "too_close_to_tell": 7}, "on_each_pair's_order": {"agree": 529, "disagree": 0, "too_close_to_tell": 174}}, "DD-RSH-CAM against r²SCAN": {"on_each_member's_sign": {"agree": 31, "disagree": 0, "too_close_to_tell": 7}, "on_each_pair's_order": {"agree": 529, "disagree": 0, "too_close_to_tell": 174}, "mean_difference": 0.0263, "mean_absolute_difference_as_percent_of_the_mean_size": 2.0, "mean_absolute_difference_in_changes_between_members_as_percent_of_their_mean_size": 4.3}, "HSE06 against r²SCAN": {"on_each_member's_sign": {"agree": 29, "disagree": 0, "too_close_to_tell": 3}, "on_each_pair's_order": {"agree": 364, "disagree": 0, "too_close_to_tell": 132}, "mean_difference": 0.0, "mean_absolute_difference_as_percent_of_the_mean_size": 0.0, "mean_absolute_difference_in_changes_between_members_as_percent_of_their_mean_size": 0.0}}}, {"quantity": "the distance from the guest to its nearest atom at that charge, in Å", "methods_and_checks": ["It is VASP's, in the first supercell, after a search in PBEsol, and wasn't checked against measurement. Each functional relaxes from the last one's structure, and stops once it's predicted to gain under 8 meV more (16 in r²SCAN, after its first step), so distances may be a few hundredths of an Å off its own minimum, or still the last one's."], "members": [{"member": "Li", "r²SCAN": 2.03}, {"member": "Be", "r²SCAN": 1.58}, {"member": "B", "r²SCAN": 1.39}, {"member": "C", "r²SCAN": 1.3}, {"member": "Na", "note": "In DD-RSH-CAM a state came from a start with a further trapped hole, which r²SCAN wasn't given.", "r²SCAN": 2.19}, {"member": "Mg", "r²SCAN": 2.04}, {"member": "Al", "r²SCAN": 1.9}, {"member": "Si", "r²SCAN": 1.66}, {"member": "P", "r²SCAN": 1.55}, {"member": "K", "r²SCAN": 2.3}, {"member": "Ca", "r²SCAN": 2.17}, {"member": "Sc", "r²SCAN": 2.05}, {"member": "Ti", "r²SCAN": 1.89}, {"member": "Fe", "note": "It has no larger supercell.", "r²SCAN": 1.96}, {"member": "Ga", "r²SCAN": 1.96}, {"member": "Ge", "r²SCAN": 1.89}, {"member": "As", "r²SCAN": 1.83}, {"member": "Sr", "r²SCAN": 2.26}, {"member": "Y", "r²SCAN": 2.11}, {"member": "Zr", "r²SCAN": 2.02}, {"member": "Mo", "r²SCAN": 2.01}, {"member": "Ru", "note": "It has no larger supercell.", "r²SCAN": 1.99}, {"member": "Pd", "r²SCAN": 2.01}, {"member": "Cd", "r²SCAN": 2.13}, {"member": "In", "r²SCAN": 2.11}, {"member": "Sb", "r²SCAN": 1.89}, {"member": "Ba", "r²SCAN": 2.34}, {"member": "La", "r²SCAN": 2.21}, {"member": "Ce", "r²SCAN": 2.09}, {"member": "Gd", "note": "Its 4f electrons are held in the core.", "r²SCAN": 2.13}, {"member": "Er", "note": "Its 4f electrons are held in the core.", "r²SCAN": 2.08}, {"member": "Hf", "r²SCAN": 2.01}, {"member": "Ta", "r²SCAN": 1.91}, {"member": "W", "r²SCAN": 1.93}, {"member": "Re", "r²SCAN": 2.02}, {"member": "Ir", "r²SCAN": 2.07}, {"member": "Au", "r²SCAN": 2.0}, {"member": "Pb", "r²SCAN": 2.15}, {"member": "Bi", "note": "It has no larger supercell.", "r²SCAN": 2.16}]}]}